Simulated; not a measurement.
{"material": "P4/nmm SnO(001) on Fm-3m MgO(100)", "family": "junctions of semiconductors and insulators", "design": {"substrate": "MgO", "film": "SnO", "fit": 1}, "method": "One abrupt interface between two stoichiometric slabs in vacuum, at 0 K, with the film strained to the substrate. Indices are on the axes of each space group's standard setting. Each crystal was relaxed beforehand in r²SCAN+rVV10 in VASP. The learned potential PET-MAD ranked its faces and endings, and with D3 chose the arrangement, and but for magnetic metals and some other magnets set the film's thinning and inner displacements and each slab's far face, which DFT holds as they are. r²SCAN+rVV10 in our DFT code (PAW, 480 eV, dipole correction) relaxed up to 6 Å on each side of the interface, and the same atoms of each slab alone, for up to three pairs of endings. The values are those of the pair with the highest work of separation less the cost of its two cuts, which is the potential's less what the bare slabs gain in DFT. Band edges are those of the unstrained bulk crystals in HSE06, plus any spin–orbit shift from r²SCAN in VASP, lined up by the atoms' potentials in each slab's middle, and followed to the interface along any field there.", "check_against_measurements": {"summary": "The valence offsets were compared with published measurements on 103 pairs, whatever face was measured, and the conduction offsets on 40, many of them derived from measured gaps. They were 0.91 and 0.93 eV off (root mean square). Half of the valence offsets were within 0.38 eV, but 19 missed by over 1 eV, and the worst by 3.9 eV. Sorted afterwards, those with a face that is said to be made neutral by a partly filled plane, or with a warning of a field, did no better than predicting no change, and those with a gap of over 6 eV were about 1.2 eV off. The work and the dipole are unchecked. About a fifth of the library was added after this comparison: most of its magnets, ordered alloys and semimetals, every crystal of over 24 atoms, and those with Pr, Nd or a noble gas.", "properties": {"valence offset": {"bar": "missed, with a mean error in a change of 0.92 eV, against a bar of 0.35 and 1.76 for predicting no change", "least_change_taken_as_resolved": "0.95 eV"}, "conduction offset": {"bar": "missed, with a mean error in a change of 0.70 eV, against a bar of 0.35 and 1.42 for predicting no change", "least_change_taken_as_resolved": "0.95 eV"}}}, "known_limit": "Our DFT code often warns that a k-mesh, which is shifted off Γ, lacks the crystal's symmetry. For 107 bulk crystals with that warning, the HSE06 gaps were within 0.1 eV of VASP's. Its effect on the slabs is untested.", "warnings": ["Nothing tests how far the two crystals would react in time, or whether this interface could be grown. Other faces, endings or oxygen contents can give very different values."], "caution": "Some of these results are doubtful; see the notes after them.", "substrate": {"formula": "MgO", "space_group": "Fm-3m", "lattice_lengths_A": [4.185, 4.185, 4.185], "face": "(100)", "cells_in_the_ending": 1, "outer_planes_before_relaxing": "MgO, MgO at 2.1 Å", "on_the_relaxed_bare_face": "each element's outermost atom lies at a depth of 0.0 Å for O and 0.0 Å for Mg", "hse06_gap_eV": 6.69, "r2scan_rvv10_gap_without_spin_orbit_coupling_eV": 5.78, "spin_orbit_coupling_included": false, "bare_ionisation_energy_eV": 6.3, "bare_electron_affinity_eV": -0.39}, "film": {"formula": "SnO", "space_group": "P4/nmm", "lattice_lengths_A": [3.797, 3.797, 4.771], "face": "(001)", "cells_in_the_ending": 1, "outer_planes_before_relaxing": "Sn, O₂ at 1.2 Å, Sn at 2.3 Å", "on_the_relaxed_bare_face": "each element's outermost atom lies at a depth of 0.0 Å for Sn and 1.2 Å for O", "note": "The lattice lengths are the unstrained crystal's, and the bare levels the strained film's.", "hse06_gap_eV": 0.24, "r2scan_rvv10_gap_without_spin_orbit_coupling_eV": -0.01, "spin_orbit_coupling_included": true, "bare_ionisation_energy_eV": 4.38, "bare_electron_affinity_eV": 4.14}, "fit": "5 cells of SnO(001) on 8 of MgO(100), with [2-10] along [001], in 70.0 Å² and 244 atoms; the film is strained by −1.4% and −1.4% in the plane and +1.1% along its normal", "values": {"valence_offset_eV": 1.91, "conduction_offset_eV": -4.54, "work_of_separation_J_per_m2": 0.29, "shortest_distance_across_A": 3.51, "interface_dipole_eV": -0.0, "alignment": "straddling (type I), with the lower conduction edge in SnO and the higher valence edge in SnO"}, "standard_errors": {}, "definitions": {"valence_offset_eV": "The film's valence edge less the substrate's.", "conduction_offset_eV": "The film's conduction edge less the substrate's.", "work_of_separation_J_per_m2": "The energy to part the interface into two relaxed slabs, with the film still strained.", "shortest_distance_across_A": "The shortest distance between an atom of the substrate and one of the film.", "interface_dipole_eV": "How far joining raises the film's levels against the substrate's, from where a common vacuum level puts them."}, "search": ["the learned potential PET-MAD, with D3's dispersion, relaxed 32 placings, and has a work of separation of 0.42 J/m² for this one", "MgO ends, before relaxing and in one cell of its face, in MgO, MgO at 2.1 Å", "SnO ends, before relaxing and in one cell of its face, in Sn, O₂ at 1.2 Å, Sn at 2.3 Å"], "other_endings": [], "bonding": "shortest distance across 3.51 Å (Sn–Mg, the film's atom first); contacts within 1.17 times their covalent radii and 0.7 Å of both atoms' shortest: none", "structure": {"cell_A": [[5.918, 5.918, 0.0], [-5.918, 5.918, 0.0], [0.0, 0.0, 56.0]], "symbols": "Mg O Mg O Mg O Mg O Mg O Mg O Mg O Mg O Mg O Mg O Mg O Mg O Mg O Mg O Mg O Mg O Mg O Mg O Mg O Mg O Mg O Mg O Mg O Mg O Mg O Mg O Mg O Mg O Mg O Mg O Mg O Mg O Mg O Mg O Mg O Mg O Mg O Mg O Mg O Mg O Mg O Mg O Mg O Mg O Mg O Mg O Mg O Mg O Mg O Mg O Mg O Mg O Mg O Mg O Mg O Mg O Mg O Mg O Mg O Mg O Mg O Mg O Mg O Mg O Mg O Mg O Mg O Mg O Mg O Mg O Mg O Mg O Sn O O Sn Sn O O Sn Sn O O Sn Sn O O Sn Sn O O Sn Sn O O Sn Sn O O Sn Sn O O Sn Sn O O Sn Sn O O Sn Sn O O Sn Sn O O Sn Sn O O Sn Sn O O Sn Sn O O Sn Sn O O Sn Sn O O Sn Sn O O Sn Sn O O Sn Sn O O Sn Sn O O Sn Sn O O Sn Sn O O Sn Sn O O Sn Sn O O Sn", "substrate_atoms": 144, "positions_from_the_learned_potential_A": [[2.96, 8.88, 6.98], [-1.48, 4.44, 6.97], [-1.48, 4.44, 9.07], [2.96, 8.88, 9.09], [-0.0, 5.92, 11.17], [-1.48, 4.44, 11.18], [-1.48, 4.44, 13.27], [-2.96, 5.92, 13.27], [-2.96, 2.96, 15.36], [-1.48, 4.44, 15.36], [-1.48, 4.44, 17.45], [-0.0, 2.96, 17.45], [-2.96, 2.96, 19.56], [-1.48, 4.44, 19.53], [-1.47, 4.43, 21.65], [-2.95, 2.96, 21.62], [-2.96, 2.97, 23.74], [-1.47, 4.45, 23.72], [-2.96, 5.92, 6.98], [-1.48, 7.4, 6.97], [-1.48, 7.4, 9.07], [-2.96, 5.92, 9.09], [-0.0, 8.88, 11.17], [-1.48, 7.4, 11.18], [-1.48, 7.4, 13.27], [2.96, 2.96, 13.27], [-2.96, 5.92, 15.36], [-1.48, 7.4, 15.36], [-1.48, 7.4, 17.45], [-0.0, 5.92, 17.45], [-2.96, 5.92, 19.56], [-1.48, 7.4, 19.52], [-1.48, 7.4, 21.64], [-2.96, 5.92, 21.62], [-2.95, 5.91, 23.74], [-1.47, 7.39, 23.7], [5.92, 5.92, 6.98], [1.48, 1.48, 6.97], [1.48, 1.48, 9.07], [5.92, 5.92, 9.09], [2.96, 2.96, 11.17], [1.48, 1.48, 11.18], [1.48, 1.48, 13.27], [0.0, 2.96, 13.27], [0.0, 0.0, 15.36], [1.48, 1.48, 15.36], [1.48, 1.48, 17.45], [-2.96, 5.92, 17.45], [-0.0, 0.0, 19.56], [-4.44, 7.4, 19.53], [1.48, 1.48, 21.67], [-0.0, 0.0, 21.63], [-0.0, 11.83, 23.79], [-4.43, 7.39, 23.75], [-0.0, 2.96, 6.98], [1.48, 4.44, 6.97], [1.48, 4.44, 9.07], [-0.0, 2.96, 9.09], [2.96, 5.92, 11.17], [1.48, 4.44, 11.18], [1.48, 4.44, 13.27], [0.0, 5.92, 13.27], [-0.0, 2.96, 15.36], [1.48, 4.44, 15.36], [1.48, 4.44, 17.45], [2.96, 2.96, 17.45], [0.0, 2.96, 19.56], [1.48, 4.44, 19.53], [1.48, 4.43, 21.66], [0.01, 2.96, 21.63], [0.01, 2.96, 23.79], [1.49, 4.45, 23.73], [-0.0, 5.92, 6.98], [1.48, 7.4, 6.97], [1.48, 7.4, 9.07], [-0.0, 5.92, 9.09], [2.96, 8.88, 11.17], [1.48, 7.4, 11.18], [1.48, 7.4, 13.27], [0.0, 8.88, 13.27], [-0.0, 5.92, 15.36], [1.48, 7.4, 15.36], [1.48, 7.4, 17.45], [2.96, 5.92, 17.45], [0.0, 5.92, 19.55], [1.48, 7.4, 19.53], [1.49, 7.4, 21.64], [0.01, 5.92, 21.61], [0.01, 5.92, 23.71], [1.47, 7.41, 23.7], [-0.0, 8.88, 6.98], [1.48, 10.36, 6.97], [1.48, 10.36, 9.07], [-0.0, 8.88, 9.09], [-2.96, 5.92, 11.17], [1.48, 10.36, 11.18], [-4.44, 4.44, 13.27], [-5.92, 5.92, 13.27], [-0.0, 8.88, 15.36], [-4.44, 4.44, 15.36], [-4.44, 4.44, 17.45], [-2.96, 2.96, 17.45], [0.0, 8.88, 19.55], [-4.44, 4.44, 19.53], [-4.44, 4.44, 21.65], [-0.0, 8.88, 21.61], [-0.0, 8.87, 23.71], [1.48, 10.35, 23.72], [2.96, 2.96, 6.98], [4.44, 4.44, 6.97], [4.44, 4.44, 9.07], [2.96, 2.96, 9.09], [5.92, 5.92, 11.17], [4.44, 4.44, 11.18], [4.44, 4.44, 13.27], [2.96, 5.92, 13.27], [2.96, 2.96, 15.36], [4.44, 4.44, 15.36], [4.44, 4.44, 17.45], [-0.0, 8.88, 17.45], [2.96, 2.96, 19.56], [4.44, 4.44, 19.53], [4.44, 4.44, 21.66], [-2.96, 8.88, 21.62], [-2.95, 8.87, 23.75], [-1.48, 10.35, 23.73], [2.96, 5.92, 6.98], [4.44, 7.4, 6.97], [4.44, 7.4, 9.07], [2.96, 5.92, 9.09], [-0.0, 2.96, 11.17], [4.44, 7.4, 11.18], [-1.48, 1.48, 13.27], [2.96, 8.88, 13.27], [2.96, 5.92, 15.36], [-1.48, 1.48, 15.36], [4.44, 7.4, 17.45], [5.92, 5.92, 17.45], [2.96, 5.92, 19.56], [-1.48, 1.48, 19.53], [-1.47, 1.48, 21.67], [2.96, 5.92, 21.62], [2.95, 5.93, 23.76], [-1.48, 1.49, 23.75], [-4.08, 6.71, 49.03], [0.06, 1.38, 47.85], [-4.67, 4.93, 47.85], [5.39, 5.52, 46.68], [-4.07, 6.7, 44.1], [0.07, 1.37, 42.93], [-4.66, 4.92, 42.93], [5.4, 5.51, 41.76], [-4.07, 6.7, 39.28], [0.07, 1.37, 38.11], [-4.66, 4.92, 38.11], [5.4, 5.51, 36.94], [-4.07, 6.7, 34.46], [0.07, 1.37, 33.29], [-4.66, 4.92, 33.29], [5.4, 5.51, 32.12], [-4.07, 6.71, 29.54], [0.06, 1.38, 28.36], [-4.67, 4.92, 28.35], [5.41, 5.54, 27.2], [-0.53, 5.52, 49.03], [-2.3, 6.11, 47.85], [-1.12, 3.75, 47.85], [-2.89, 4.34, 46.68], [-0.52, 5.51, 44.1], [-2.3, 6.11, 42.93], [-1.11, 3.74, 42.93], [-2.89, 4.33, 41.76], [-0.52, 5.51, 39.28], [-2.3, 6.11, 38.11], [-1.11, 3.74, 38.11], [-2.89, 4.33, 36.94], [-0.52, 5.51, 34.46], [-2.3, 6.11, 33.29], [-1.11, 3.74, 33.29], [-2.89, 4.33, 32.12], [-0.53, 5.54, 29.52], [-2.31, 6.12, 28.32], [-1.13, 3.75, 28.36], [-2.9, 4.33, 27.19], [0.66, 9.07, 49.03], [-1.12, 9.67, 47.85], [0.06, 7.3, 47.85], [-1.71, 7.89, 46.68], [0.66, 9.07, 44.1], [-1.11, 9.66, 42.93], [0.07, 7.29, 42.93], [-1.71, 7.88, 41.76], [0.66, 9.07, 39.28], [-1.11, 9.66, 38.11], [0.07, 7.29, 38.11], [-1.71, 7.88, 36.94], [0.66, 9.07, 34.46], [-1.11, 9.66, 33.29], [0.07, 7.29, 33.29], [-1.71, 7.88, 32.12], [0.65, 9.06, 29.52], [-1.12, 9.67, 28.33], [0.06, 7.3, 28.3], [-1.73, 7.91, 27.18], [-1.71, 1.97, 49.03], [2.43, 8.48, 47.85], [3.61, 6.11, 47.85], [1.84, 6.71, 46.68], [-1.7, 1.96, 44.1], [2.44, 8.47, 42.93], [3.62, 6.11, 42.93], [1.85, 6.7, 41.76], [-1.7, 1.96, 39.28], [2.44, 8.47, 38.11], [3.62, 6.11, 38.11], [1.85, 6.7, 36.94], [-1.7, 1.96, 34.46], [2.44, 8.47, 33.29], [3.62, 6.11, 33.29], [1.85, 6.7, 32.12], [-1.72, 1.97, 29.55], [2.43, 8.47, 28.34], [3.63, 6.11, 28.35], [1.86, 6.69, 27.18], [3.02, 4.34, 49.03], [1.25, 4.93, 47.85], [2.43, 2.56, 47.85], [0.66, 3.16, 46.68], [3.03, 4.33, 44.1], [1.25, 4.92, 42.93], [2.44, 2.56, 42.93], [0.66, 3.15, 41.76], [3.03, 4.33, 39.28], [1.25, 4.92, 38.11], [2.44, 2.56, 38.11], [0.66, 3.15, 36.94], [3.03, 4.33, 34.46], [1.25, 4.92, 33.29], [2.44, 2.56, 33.29], [0.66, 3.15, 32.12], [3.02, 4.34, 29.53], [1.24, 4.92, 28.33], [2.42, 2.57, 28.34], [0.63, 3.15, 27.2]], "relaxed_positions_A": [[2.96, 8.88, 6.98], [-1.48, 4.44, 6.97], [-1.48, 4.44, 9.07], [2.96, 8.88, 9.09], [-0.0, 5.92, 11.17], [-1.48, 4.44, 11.18], [-1.48, 4.44, 13.27], [-2.96, 5.92, 13.27], [-2.96, 2.96, 15.36], [-1.48, 4.44, 15.36], [-1.48, 4.44, 17.45], [0.0, 2.96, 17.45], [-2.96, 2.96, 19.55], [-1.48, 4.44, 19.55], [-1.48, 4.44, 21.66], [-2.96, 2.96, 21.65], [-2.96, 2.97, 23.74], [-1.47, 4.44, 23.77], [-2.96, 5.92, 6.98], [-1.48, 7.4, 6.97], [-1.48, 7.4, 9.07], [-2.96, 5.92, 9.09], [-0.0, 8.88, 11.17], [-1.48, 7.4, 11.18], [-1.48, 7.4, 13.27], [2.96, 2.96, 13.27], [-2.96, 5.92, 15.36], [-1.48, 7.4, 15.36], [-1.48, 7.4, 17.45], [0.0, 5.92, 17.45], [-2.96, 5.92, 19.55], [-1.48, 7.4, 19.55], [-1.48, 7.4, 21.65], [-2.96, 5.92, 21.65], [-2.96, 5.91, 23.73], [-1.47, 7.39, 23.74], [5.92, 5.92, 6.98], [1.48, 1.48, 6.97], [1.48, 1.48, 9.07], [5.92, 5.92, 9.09], [2.96, 2.96, 11.17], [1.48, 1.48, 11.18], [1.48, 1.48, 13.27], [0.0, 2.96, 13.27], [0.0, 0.0, 15.36], [1.48, 1.48, 15.36], [1.48, 1.48, 17.45], [-2.96, 5.92, 17.45], [-0.0, 0.0, 19.56], [-4.44, 7.4, 19.55], [1.48, 1.48, 21.66], [-0.0, 0.0, 21.66], [-0.0, 11.83, 23.77], [-4.43, 7.39, 23.79], [-0.0, 2.96, 6.98], [1.48, 4.44, 6.97], [1.48, 4.44, 9.07], [-0.0, 2.96, 9.09], [2.96, 5.92, 11.17], [1.48, 4.44, 11.18], [1.48, 4.44, 13.27], [0.0, 5.92, 13.27], [0.0, 2.96, 15.36], [1.48, 4.44, 15.36], [1.48, 4.44, 17.45], [2.96, 2.96, 17.45], [0.0, 2.96, 19.56], [1.48, 4.44, 19.55], [1.48, 4.44, 21.66], [0.0, 2.96, 21.66], [0.01, 2.96, 23.77], [1.49, 4.45, 23.77], [-0.0, 5.92, 6.98], [1.48, 7.4, 6.97], [1.48, 7.4, 9.07], [-0.0, 5.92, 9.09], [2.96, 8.88, 11.17], [1.48, 7.4, 11.18], [1.48, 7.4, 13.27], [0.0, 8.88, 13.27], [0.0, 5.92, 15.36], [1.48, 7.4, 15.36], [1.48, 7.4, 17.45], [2.96, 5.92, 17.45], [0.0, 5.92, 19.55], [1.48, 7.4, 19.55], [1.48, 7.4, 21.65], [0.0, 5.92, 21.64], [0.0, 5.92, 23.72], [1.47, 7.41, 23.75], [-0.0, 8.88, 6.98], [1.48, 10.36, 6.97], [1.48, 10.36, 9.07], [-0.0, 8.88, 9.09], [-2.96, 5.92, 11.17], [1.48, 10.36, 11.18], [-4.44, 4.44, 13.27], [-5.92, 5.92, 13.27], [0.0, 8.88, 15.36], [-4.44, 4.44, 15.36], [-4.44, 4.44, 17.45], [-2.96, 2.96, 17.45], [-0.0, 8.88, 19.55], [-4.44, 4.44, 19.55], [-4.44, 4.44, 21.66], [-0.0, 8.88, 21.64], [-0.0, 8.88, 23.72], [1.47, 10.35, 23.77], [2.96, 2.96, 6.98], [4.44, 4.44, 6.97], [4.44, 4.44, 9.07], [2.96, 2.96, 9.09], [5.92, 5.92, 11.17], [4.44, 4.44, 11.18], [4.44, 4.44, 13.27], [2.96, 5.92, 13.27], [2.96, 2.96, 15.36], [4.44, 4.44, 15.36], [4.44, 4.44, 17.45], [0.0, 8.88, 17.45], [2.96, 2.96, 19.55], [4.44, 4.44, 19.55], [4.44, 4.44, 21.66], [-2.96, 8.88, 21.65], [-2.96, 8.87, 23.74], [-1.49, 10.35, 23.77], [2.96, 5.92, 6.98], [4.44, 7.4, 6.97], [4.44, 7.4, 9.07], [2.96, 5.92, 9.09], [-0.0, 2.96, 11.17], [4.44, 7.4, 11.18], [-1.48, 1.48, 13.27], [2.96, 8.88, 13.27], [2.96, 5.92, 15.36], [-1.48, 1.48, 15.36], [4.44, 7.4, 17.45], [5.92, 5.92, 17.45], [2.96, 5.92, 19.55], [-1.48, 1.48, 19.55], [-1.48, 1.48, 21.67], [2.96, 5.92, 21.65], [2.95, 5.92, 23.75], [-1.49, 1.48, 23.8], [-4.09, 6.71, 48.97], [0.06, 1.39, 47.79], [-4.68, 4.94, 47.79], [5.38, 5.53, 46.62], [-4.08, 6.7, 44.04], [0.06, 1.38, 42.87], [-4.67, 4.93, 42.87], [5.39, 5.52, 41.7], [-4.08, 6.7, 39.22], [0.06, 1.38, 38.05], [-4.67, 4.93, 38.05], [5.39, 5.52, 36.88], [-4.08, 6.7, 34.4], [0.06, 1.38, 33.23], [-4.67, 4.93, 33.23], [5.39, 5.52, 32.06], [-4.07, 6.7, 29.56], [0.06, 1.38, 28.41], [-4.66, 4.92, 28.4], [5.4, 5.53, 27.22], [-0.53, 5.53, 48.97], [-2.31, 6.12, 47.79], [-1.13, 3.75, 47.79], [-2.9, 4.34, 46.62], [-0.53, 5.52, 44.04], [-2.3, 6.11, 42.87], [-1.12, 3.74, 42.87], [-2.9, 4.34, 41.7], [-0.53, 5.52, 39.22], [-2.3, 6.11, 38.05], [-1.12, 3.74, 38.05], [-2.9, 4.34, 36.88], [-0.53, 5.52, 34.4], [-2.3, 6.11, 33.23], [-1.12, 3.74, 33.23], [-2.9, 4.34, 32.06], [-0.53, 5.53, 29.55], [-2.31, 6.12, 28.37], [-1.13, 3.75, 28.4], [-2.9, 4.33, 27.22], [0.65, 9.08, 48.97], [-1.13, 9.67, 47.79], [0.06, 7.3, 47.79], [-1.72, 7.9, 46.62], [0.66, 9.07, 44.04], [-1.12, 9.66, 42.87], [0.06, 7.3, 42.87], [-1.71, 7.89, 41.7], [0.66, 9.07, 39.22], [-1.12, 9.66, 38.05], [0.06, 7.3, 38.05], [-1.71, 7.89, 36.88], [0.66, 9.07, 34.4], [-1.12, 9.66, 33.23], [0.06, 7.3, 33.23], [-1.71, 7.89, 32.06], [0.65, 9.06, 29.55], [-1.12, 9.67, 28.38], [0.06, 7.29, 28.36], [-1.72, 7.9, 27.21], [-1.72, 1.98, 48.97], [2.42, 8.49, 47.79], [3.61, 6.12, 47.79], [1.83, 6.71, 46.62], [-1.71, 1.97, 44.04], [2.43, 8.48, 42.87], [3.61, 6.11, 42.87], [1.84, 6.7, 41.7], [-1.71, 1.97, 39.22], [2.43, 8.48, 38.05], [3.61, 6.11, 38.05], [1.84, 6.7, 36.88], [-1.71, 1.97, 34.4], [2.43, 8.48, 33.23], [3.61, 6.11, 33.23], [1.84, 6.7, 32.06], [-1.72, 1.97, 29.57], [2.43, 8.46, 28.38], [3.62, 6.1, 28.39], [1.85, 6.68, 27.21], [3.02, 4.34, 48.97], [1.24, 4.94, 47.79], [2.42, 2.57, 47.79], [0.65, 3.16, 46.62], [3.02, 4.34, 44.04], [1.25, 4.93, 42.87], [2.43, 2.56, 42.87], [0.65, 3.15, 41.7], [3.02, 4.34, 39.22], [1.25, 4.93, 38.05], [2.43, 2.56, 38.05], [0.65, 3.15, 36.88], [3.02, 4.34, 34.4], [1.25, 4.93, 33.23], [2.43, 2.56, 33.23], [0.65, 3.15, 32.06], [3.02, 4.33, 29.56], [1.24, 4.92, 28.39], [2.42, 2.57, 28.39], [0.64, 3.15, 27.22]], "largest_force_eV_per_A": 0.063}, "notes_on_the_results": {"warnings": ["r²SCAN all but closes SnO's gap, so its edges are less sure."]}, "run_times": ["structure search with the learned potential PET-MAD and D3 (244 atoms): 644 s on 16 vCPUs (AMD EPYC).", "r²SCAN+rVV10 potentials and edges of a bulk crystal in our DFT code, 2 runs (2 to 4 atoms): 6 to 7 s each on 16 vCPUs (Intel Xeon).", "HSE06 band edges of a bulk crystal in our DFT code, 2 runs (2 to 4 atoms): 4 to 8 s each on 16 vCPUs (AMD EPYC).", "r²SCAN+rVV10 relaxation of a slab in our DFT code, 3 runs (100 to 244 atoms): 54 to 725 s each on 16 vCPUs (AMD EPYC).", "r²SCAN+rVV10 single point of a slab in our DFT code (244 atoms): 286 s on 60 vCPUs (Intel Xeon).", "r²SCAN+rVV10 single point of a slab in our DFT code, 2 runs (100 to 144 atoms): 48 to 171 s each on 16 vCPUs (AMD EPYC, Intel Xeon)."]}